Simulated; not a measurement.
{"series": "Adsorption of AlCl3 on α-Al₂O₃(1-102)", "what_changes": "how the surface is ended", "about": "These values are gathered from the members' own records, and the series may have further members that aren't given here. A pair of members is compared in the methods that have both. The methods disagree on it if two put it in opposite orders, each by more than any stated margin, and it's otherwise too close to tell if one is within that margin. Signs are counted likewise. A percentage is null where the mean size is within the margin. Agreement between methods doesn't show that they're right.", "quantities": [{"quantity": "adsorption energy, in eV", "methods_and_checks": ["Plane-wave PAW DFT, with one adsorbate in a periodic slab's cell. A learned potential proposed the poses, r²SCAN+rVV10 relaxed the best, and the other functionals took its lowest structure, which they relaxed again on metals and left as it was elsewhere, so another form may be lower in them. Each value is for the lowest structure found in which the adsorbate stays whole, counted from the clean slab and the free adsorbate, and is negative for binding. A member that reacted in every start, or in effect in its lowest structure, is missing. Reactions weren't searched for and no barrier was calculated, so a member with no remark on a lower product may be only metastable too. Members can also differ in their cell, as each one's coverage shows, and unlike surfaces in their slab's thickness and in how fully they're ended."], "members": [{"member": "bare α-Al₂O₃(1-102)", "note": "0.8 per nm²; Al bonded to the surface's O at 1.84 Å; counted from the monomer, though its vapour can be largely dimers; its class is unchecked against measurements", "r²SCAN+rVV10": -3.64, "rev-vdW-DF2": -3.24, "RPBE-D3": -3.02, "HSE06-D3": -3.92, "ωB97M-V": -3.72}, {"member": "fluorinated α-Al₂O₃(1-102), with 8.2 terminal F and 8.2 bridging F per nm²", "note": "0.8 per nm²; Cl bonded to the surface's Al at 2.25 Å, with 2 Al–O and 1 Al–F bonds of the slab opened; counted from a metastable form of the clean slab; counted from the monomer, though its vapour can be largely dimers; its class is unchecked against measurements; its own record has a doubt. ", "r²SCAN+rVV10": -2.02, "rev-vdW-DF2": -1.72, "RPBE-D3": -1.57, "HSE06-D3": -2.0, "ωB97M-V": -2.01}, {"member": "hydroxylated α-Al₂O₃(1-102), with 4.1 terminal OH and 4.1 bridging OH per nm²", "note": "0.8 per nm²; Al bonded to the surface's O at 1.84 Å, hydrogen-bonded, with 1 Al–Cl bond much stretched, with 1 O–H bond of the slab opened; counted from a metastable form of the clean slab; counted from the monomer, though its vapour can be largely dimers; its class is unchecked against measurements; its own record has a doubt", "r²SCAN+rVV10": -3.47, "rev-vdW-DF2": -2.99, "RPBE-D3": -2.83, "HSE06-D3": -3.66, "ωB97M-V": -3.5}], "agreement": {"margin": 0.05, "all methods": {"on_each_member's_sign": {"agree": 3, "disagree": 0}, "on_each_pair's_order": {"agree": 3, "disagree": 0}}, "rev-vdW-DF2 against r²SCAN+rVV10": {"on_each_member's_sign": {"agree": 3, "disagree": 0}, "on_each_pair's_order": {"agree": 3, "disagree": 0}, "mean_difference": 0.393, "mean_absolute_difference_as_percent_of_the_mean_size": 12.9, "mean_absolute_difference_in_changes_between_members_as_percent_of_their_mean_size": 11.1}, "RPBE-D3 against r²SCAN+rVV10": {"on_each_member's_sign": {"agree": 3, "disagree": 0}, "on_each_pair's_order": {"agree": 3, "disagree": 0}, "mean_difference": 0.57, "mean_absolute_difference_as_percent_of_the_mean_size": 18.7, "mean_absolute_difference_in_changes_between_members_as_percent_of_their_mean_size": 11.7}, "HSE06-D3 against r²SCAN+rVV10": {"on_each_member's_sign": {"agree": 3, "disagree": 0}, "on_each_pair's_order": {"agree": 3, "disagree": 0}, "mean_difference": -0.15, "mean_absolute_difference_as_percent_of_the_mean_size": 5.4, "mean_absolute_difference_in_changes_between_members_as_percent_of_their_mean_size": 18.5}, "ωB97M-V against r²SCAN+rVV10": {"on_each_member's_sign": {"agree": 3, "disagree": 0}, "on_each_pair's_order": {"agree": 3, "disagree": 0}, "mean_difference": -0.0333, "mean_absolute_difference_as_percent_of_the_mean_size": 1.3, "mean_absolute_difference_in_changes_between_members_as_percent_of_their_mean_size": 5.6}}}]}